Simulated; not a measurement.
{"formula": "Fr2Hf(BO3)2", "space_group": "R-3m", "property": "Bader charges", "method": {"name": "r²SCAN, with Bader's analysis of the density", "program": "our DFT code", "known_error": "In our tests on over 100 crystals, our DFT code's and VASP's mean charges of an element differed by 0.01 e in the median, and by about 0.3 e at most, in perchlorates, where our DFT code's match a calculation with all the electrons."}, "notes": ["A Bader charge is not an oxidation state: in a salt it's usually smaller, and in an alloy it also counts how the atoms share the space.", "Our own script averages the atoms' charges, and gives any maximum of the density on a bond between two like atoms of a non-metal or metalloid to those atoms.", "The values leave out spin–orbit coupling.", "The remaining notes are on the crystal's structure and ground state.", "Nearly all the compounds of Fr from which the hull is built are copies of like elements' compounds, so a missing competing phase is likelier than usual.", "The gap in r²SCAN is typically 20 to 30% too narrow, by our tests."], "values": {"mean_charges_e": {"Fr": 0.87, "Hf": 2.8, "B": 2.41, "O": -1.56}, "mean_basin_volumes_Å3": {"Fr": 41.5, "Hf": 9.9, "B": 1.7, "O": 16.4}}, "structure": {"cell": {"a": 5.328, "c": 24.575}, "sites": [["Fr", "6c", 0, 0, 0.2247], ["Hf", "3a", 0, 0, 0], ["B", "6c", 0, 0, 0.3806], ["O", "18h", 0.1492, 0.8508, 0.6178]], "relaxed_in": "r²SCAN", "starting_structure": "a guess, made by putting other elements into another crystal's structure, with its cell estimated from like compounds, by learned potentials and a fit to DFT's volumes"}, "ground_state": {"method": "r²SCAN", "program": "our DFT code", "energy_above_hull_meV_per_atom": 0, "magnetic_order": "none"}, "notes_on_the_results": {"notes": ["The basins leave out 3% of the cell, where the density is under 0.001 electrons per bohr³."]}, "run_times": {"this_property": ["Our DFT code, r²SCAN single point with Bader charges (11 atoms, 196 k-points): 27 s on 4 vCPUs (Intel Xeon)."]}}